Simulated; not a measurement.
{"series": "Core-level shifts of the host's atoms around a guest on a site of Zr next to W on a site of Hf in Hf₀.₅Zr₀.₅O₂ in hafnia's polar orthorhombic form, with Hf and Zr in alternate (001) planes", "what_changes": "the guest and the charge, and with them at times the shape or the kind of site", "about": "These values are gathered from the members' own records, and the series may have further members that aren't given here. A pair of members is compared in the methods that have both. The methods disagree on it if two put it in opposite orders, each by more than any stated margin, and it's otherwise too close to tell if one is within that margin. Signs are counted likewise. A percentage is null where the mean size is within the margin. Agreement between methods doesn't show that they're right.", "quantities": [{"quantity": "the O 1s shift of any O that is bonded to H, or else of the defect's own O, or else of the one whose bonds it changes most, or if our count of bonds finds none, of the one within 5.5 Å that has the largest initial-state shift, against its own site in the perfect crystal (or, if it's on none, the mean of the sites), in eV", "methods_and_checks": ["Each is a ΔSCF shift in VASP, with a whole core hole, on r²SCAN's structure in a cell of 144 sites, and is positive for a higher binding energy. A small v is a vacancy. This method missed its lab check: r²SCAN's shifts of hosts' atoms were a mean 56% off those measured for the same bonds at surfaces, at interfaces and in films, mostly too large at charged defects and too small at neutral ones, and its shifts of guests were 89% off. That of Si–H in silicon had the wrong sign, and no metal's line was checked."], "members": [{"member": "Al_Zr–W_Hf(+1)", "note": "The O is on or near a site of its own, 1.9 Å from the nearest part of the defect, and has 1 W at 1.88 Å, 1 Zr at 2.11 Å and 1 Hf at 2.24 Å. Another O's initial-state shift in r²SCAN is the other way, -0.31 eV against this one's +0.69.", "r²SCAN": 0.43, "HSE06": 0.44, "PBEsol": 0.39}, {"member": "La_Zr–W_Hf(+1)", "note": "The O is on or near a site of its own, 1.9 Å from the nearest part of the defect, and has 1 W at 1.88 Å, 1 Zr at 2.19 Å and 1 La at 2.28 Å.", "r²SCAN": 0.65, "HSE06": 0.71, "PBEsol": 0.62}], "agreement": {"margin": 0.1, "all methods": {"on_each_member's_sign": {"agree": 2, "disagree": 0}, "on_each_pair's_order": {"agree": 1, "disagree": 0}}, "HSE06 against r²SCAN": {"on_each_member's_sign": {"agree": 2, "disagree": 0}, "on_each_pair's_order": {"agree": 1, "disagree": 0}, "mean_difference": 0.035, "mean_absolute_difference_as_percent_of_the_mean_size": 6.5, "mean_absolute_difference_in_changes_between_members_as_percent_of_their_mean_size": 22.7}, "PBEsol against r²SCAN": {"on_each_member's_sign": {"agree": 2, "disagree": 0}, "on_each_pair's_order": {"agree": 1, "disagree": 0}, "mean_difference": -0.035, "mean_absolute_difference_as_percent_of_the_mean_size": 6.5, "mean_absolute_difference_in_changes_between_members_as_percent_of_their_mean_size": 4.5}}}]}